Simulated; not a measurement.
{"formula": "NaCmSe2", "space_group": "R-3m", "property": "magnetic ordering temperature, exchange couplings and magnons", "method": {"name": "r²SCAN+rVV10 fit to collinear orders' energies, with a classical Monte Carlo", "program": "The DFT code and UppASD 6.0.2", "known_error": "Our tests had too few crystals with such spins to give its error."}, "notes": ["These values belong to the calculated collinear order, which may well not be the real one, and another order would have others.", "The couplings are from the energies of collinear orders, with the relaxed crystal held. 16 runs were made, in cells of up to 16 atoms. The k-meshes have 24 to 64 points.", "The Curie–Weiss temperature is much rougher than an ordering temperature, and can have the wrong sign where couplings compete.", "With the same couplings, quantum spins S would have mean-field and Curie–Weiss temperatures (S + 1)/S times as large as these classical ones.", "The remaining notes are on the crystal's structure and ground state.", "Nearly all the compounds of Cm from which the hull is built are copies of like elements' compounds, so a missing competing phase is likelier than usual.", "The gap in r²SCAN+rVV10 is typically 20 to 30% too narrow, by our tests.", "With spin–orbit coupling a gap in r²SCAN+rVV10 is usually too narrow, so it needn't be nearer the real one than the gap without.", "r²SCAN+rVV10 can choose the wrong magnetic order, or give one to a crystal that really has none."], "caution": "Some of these results are doubtful; see the notes after them.", "values": {"neel_temperature_K": null}, "structure": {"cell": {"a": 4.195, "c": 20.612}, "sites": [["Na", "3a", 0, 0, 0], ["Cm", "3b", 0, 0, 0.5], ["Se", "6c", 0, 0, 0.2458]], "relaxed_in": "r²SCAN+rVV10", "starting_structure": "a guess, made by putting other elements into another crystal's structure, with its cell estimated from like compounds, by learned potentials and a fit to DFT's volumes"}, "ground_state": {"method": "r²SCAN+rVV10", "program": "dft", "energy_above_hull_meV_per_atom": 0, "magnetic_order": "antiferromagnetic"}, "notes_on_the_results": {"notes": ["Because of the f moments of Cm, none of the figures below is given as a value.", "They are fitted to E = −Σ J e·e over pairs of unit vectors, so a positive J favours parallel spins. There are 5 couplings, out to 8.4 Å, which take in those of longer bonds. Of the couplings, 2 are too small to tell from none, and taken as none. The fit misses the energies by 0.08 meV per spin, where those energies span 8.3 meV per spin. The spins are Cm 7.0 μB, by the orders' net moments. Spin–orbit coupling is left out, and the functional describes the f moments of Cm badly, so what follows may be far from the truth. One of the orders lies 0.32 meV per spin below the calculated order.", "The chief couplings in meV, each with the first atom's number of such neighbours and how their spins lie: Cm–Cm −1.90 (6 at 4.20 Å, 67% opposed), −0.07 (6 at 7.29 Å, 67% opposed), −0.10 (6 at 8.39 Å, parallel).", "All of one atom's couplings add up to: Cm +3.36 meV. In such a sum each counts as positive where it favours this order. In the model, parallel spins lie 7.9 meV per spin above this order, with the structure held.", "Cooled in UppASD, the model ends in a spiral or canted state, 1.3 meV per spin below this order. That gain is 43.9% of the cooled state's energy. In that state the Cm–Cm pairs at 4.20 Å that are parallel in this order have a mean cosine of −0.50, and the Cm–Cm pairs at 4.20 Å that are opposed in this order have a mean cosine of −0.50.", "In a classical Monte Carlo (UppASD) the cooled state orders at 7.8 K, against 23 K in mean field. That state isn't the collinear order that was calculated. In one direction its order has next to no stiffness, since its layers or chains are hardly coupled or since couplings cancel, and a lone layer or chain of such spins never quite orders. So the Monte Carlo's figure is only an estimate: the temperature at which the order spreads across the finite sample that was simulated, or across one of its layers. Whether and where the real crystal orders would depend on its anisotropy and on quantum fluctuations, which are left out. The Curie–Weiss temperature is −48 K for these classical spins."]}, "run_times": {"this_property": ["r²SCAN+rVV10 single point, 14 runs (spin-polarised): from 19 s (8 atoms, 64 k-points) to 2.6 min (16 atoms, 24 k-points) on 4 vCPUs, summing to 16 min.", "r²SCAN+rVV10 single point, 2 runs (16 atoms, 30 k-points, spin-polarised): 37 to 40 s each on 16 vCPUs (Intel Xeon).", "UppASD, classical Heisenberg Monte Carlo temperature scan with the model's ground state (2 spins and 18 couplings per cell, supercells of some thousands of spins): 40 s on 16 vCPUs (AMD EPYC).", "Together these used 97 vCPU-minutes."]}}